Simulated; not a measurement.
{"formula": "FrCmTe2", "space_group": "P6_3/mmc", "property": "magnetic ground state among collinear orders", "method": {"name": "r²SCAN+rVV10", "program": "dft", "known_error": "On compounds of Ce, Yb and the actinides in our tests, it told rightly whether a magnet has a net moment or is an antiferromagnet in 29 of 41, and gave moments to 30 of 43 that have no magnetic order."}, "notes": ["The moments are spins alone, and a site's is that within a sphere whose radius is about 0.4 of its atom's shortest bond.", "The values with spin–orbit coupling rest on a further run, with no atom moved and the spins started along c. All the others leave it out.", "Nearly all the compounds of Cm and Fr from which the hull is built are copies of like elements' compounds, so a missing competing phase is likelier than usual.", "The gap in r²SCAN+rVV10 is typically 20 to 30% too narrow, by our tests.", "With spin–orbit coupling a gap in r²SCAN+rVV10 is usually too narrow, so it needn't be nearer the real one than the gap without.", "The nearest spins form triangles, whose three spins can't all be opposed. So a non-collinear order, which this search leaves out, may be lower."], "caution": "Some of these results are doubtful; see the notes after them.", "values": {"magnetic_order": "antiferromagnetic", "kind_of_order_is_decided_in_this_method": true, "net_moment_μB_per_formula_unit": 0.0, "site_moments_μB": {"Cm": [6.85, -6.85]}, "with_spin_orbit": {"sizes_of_spin_moments_μB": {"Cm": 6.69}}, "without_it_on_the_same_k_points": {"sizes_of_spin_moments_μB": {"Cm": 6.85}}, "list_of_orders": [{"order": "the ground state's order (spins opposed in 2/3 of the Cm–Cm pairs at 4.59 Å and all at 9.02 Å)", "energy_meV_per_magnetic_atom": -4.5}, {"order": "spins opposed in 2/3 of the Cm–Cm pairs at 4.59 Å and half at 9.02 Å", "energy_meV_per_magnetic_atom": -4.5}, {"order": "spins opposed in 2/3 of the Cm–Cm pairs at 4.59 Å and none at 9.02 Å", "energy_meV_per_magnetic_atom": -4.5}, {"order": "spins opposed in none of the Cm–Cm pairs at 4.59 Å and all at 9.02 Å", "energy_meV_per_magnetic_atom": -0.2}, {"order": "parallel spins", "energy_meV_per_magnetic_atom": 0}]}, "structure": {"cell": {"a": 4.582, "c": 18.059}, "sites": [["Fr", "2c", "1/3", "2/3", 0.25], ["Cm", "2a", 0, 0, 0], ["Te", "4f", "1/3", "2/3", 0.5952]], "relaxed_in": "r²SCAN+rVV10", "starting_structure": "a guess, made by putting other elements into another crystal's structure, with its cell estimated from like compounds, by learned potentials and a fit to DFT's volumes"}, "ground_state": {"method": "r²SCAN+rVV10", "program": "dft", "energy_above_hull_meV_per_atom": 0}, "notes_on_the_results": {"notes": ["By their coarse meshes of k-points, the list's energies can be several meV off.", "Spins are opposed in 2/3 of the Cm–Cm pairs at 4.58 Å. The spins form alternating (102) layers, 3.6 Å apart.", "This is the lowest state found from six collinear starts. The list's distances and energies, per Cm, are from rougher runs with fewer k-points, on the structure relaxed from parallel spins. With the two compared states relaxed and with the full k-points, this state lies 3.9 meV per Cm below parallel spins. The list leaves out further states, from −0.1 up.", "The ground state's band edges weren't searched for again with spin–orbit coupling, so its gap with that may be too wide."]}}